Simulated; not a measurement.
{"series": "Diffusion of Ag along the Σ9 (114)[1-10] symmetric tilt boundary of metals", "what_changes": "the host", "about": "These values are gathered from the members' own records, and the series may have further members that aren't given here. A pair of members is compared in the methods that have both. The methods disagree on it if two put it in opposite orders, each by more than any stated margin, and it's otherwise too close to tell if one is within that margin. Signs are counted likewise. A percentage is null where the mean size is within the margin. Agreement between methods doesn't show that they're right.", "quantities": [{"quantity": "activation energy in the easiest direction, in eV", "methods_and_checks": ["r²SCAN forms and saddles in the DFT code, from a learned potential's search, with the other methods as single points on those structures, scaled to their own lattices. They're at 0 K, with one defect in a small periodic cell. Each activation energy counts from the lowest state in its own cell, so a boundary that binds the mover can have a higher one than the crystal and still carry more. H, B, C, N and O were made to travel only as interstitials. This sort missed its lab check, of activation energies in metals. Differences between guests in one metal were off by 0.41 eV, or 148% of their measured size. Differences between metals' self-diffusion were off by 0.50 eV, or 54% of their measured size. Most guests' measurements are of the triple product, which includes segregation, and were compared with the route's top over the guest in the perfect crystal. The median of three of our higher-energy boundaries stood for a polycrystal. Each was taken in its easiest direction, though a real polycrystal needs the harder ones too."], "members": [{"member": "Cu (fcc)", "note": "For Ag as an interstitial, or on a site beside an interstitial Cu atom, at the boundary: the host can rebuild around it into a structure that is 0.19 eV lower in r²SCAN, at the relaxations' settings. That was set aside, so its forms here are only metastable, and a route through rebuilt ones might have a lower top.", "r²SCAN": 1.52, "PBEsol": 1.68, "RPBE": 1.31}, {"member": "Mo (bcc)", "r²SCAN": 2.26, "PBEsol": 2.21, "RPBE": 2.14}, {"member": "Rh (fcc)", "note": "For Ag as an interstitial, or on a site beside an interstitial Rh atom, at the boundary: the host can rebuild around it into a structure that is 1.70 eV lower in r²SCAN, at the relaxations' settings. That was set aside, so its forms here are only metastable, and a route through rebuilt ones might have a lower top.", "r²SCAN": 2.44, "PBEsol": 2.81, "RPBE": 2.28}], "agreement": {"margin": 0.05, "all methods": {"on_each_member's_sign": {"agree": 3, "disagree": 0}, "on_each_pair's_order": {"agree": 3, "disagree": 0}}, "PBEsol against r²SCAN": {"on_each_member's_sign": {"agree": 3, "disagree": 0}, "on_each_pair's_order": {"agree": 3, "disagree": 0}, "mean_difference": 0.16, "mean_absolute_difference_as_percent_of_the_mean_size": 9.3, "mean_absolute_difference_in_changes_between_members_as_percent_of_their_mean_size": 45.7}, "RPBE against r²SCAN": {"on_each_member's_sign": {"agree": 3, "disagree": 0}, "on_each_pair's_order": {"agree": 3, "disagree": 0}, "mean_difference": -0.163, "mean_absolute_difference_as_percent_of_the_mean_size": 7.9, "mean_absolute_difference_in_changes_between_members_as_percent_of_their_mean_size": 9.8}}}, {"quantity": "segregation energy of the lowest state, in eV (negative where it's bound)", "methods_and_checks": ["r²SCAN forms and saddles in the DFT code, from a learned potential's search, with the other methods as single points on those structures, scaled to their own lattices. They're at 0 K, with one defect in a small periodic cell. Each activation energy counts from the lowest state in its own cell, so a boundary that binds the mover can have a higher one than the crystal and still carry more. H, B, C, N and O were made to travel only as interstitials. This sort missed its lab check, of activation energies in metals. Differences between guests in one metal were off by 0.41 eV, or 148% of their measured size. Differences between metals' self-diffusion were off by 0.50 eV, or 54% of their measured size. Most guests' measurements are of the triple product, which includes segregation, and were compared with the route's top over the guest in the perfect crystal. The median of three of our higher-energy boundaries stood for a polycrystal. Each was taken in its easiest direction, though a real polycrystal needs the harder ones too."], "members": [{"member": "Cu (fcc)", "note": "For Ag as an interstitial, or on a site beside an interstitial Cu atom, at the boundary: the host can rebuild around it into a structure that is 0.19 eV lower in r²SCAN, at the relaxations' settings. That was set aside, so its forms here are only metastable, and a route through rebuilt ones might have a lower top.", "r²SCAN": -0.5, "PBEsol": -0.48, "RPBE": -0.41}, {"member": "Mo (bcc)", "r²SCAN": -1.35, "PBEsol": -1.25, "RPBE": -1.33}, {"member": "Rh (fcc)", "note": "For Ag as an interstitial, or on a site beside an interstitial Rh atom, at the boundary: the host can rebuild around it into a structure that is 1.70 eV lower in r²SCAN, at the relaxations' settings. That was set aside, so its forms here are only metastable, and a route through rebuilt ones might have a lower top.", "r²SCAN": -0.8, "PBEsol": -0.75, "RPBE": -0.74}], "agreement": {"margin": 0.05, "all methods": {"on_each_member's_sign": {"agree": 3, "disagree": 0}, "on_each_pair's_order": {"agree": 3, "disagree": 0}}, "PBEsol against r²SCAN": {"on_each_member's_sign": {"agree": 3, "disagree": 0}, "on_each_pair's_order": {"agree": 3, "disagree": 0}, "mean_difference": 0.0567, "mean_absolute_difference_as_percent_of_the_mean_size": 6.4, "mean_absolute_difference_in_changes_between_members_as_percent_of_their_mean_size": 9.4}, "RPBE against r²SCAN": {"on_each_member's_sign": {"agree": 3, "disagree": 0}, "on_each_pair's_order": {"agree": 3, "disagree": 0}, "mean_difference": 0.0567, "mean_absolute_difference_as_percent_of_the_mean_size": 6.4, "mean_absolute_difference_in_changes_between_members_as_percent_of_their_mean_size": 8.2}}}, {"quantity": "activation energy in the easiest direction less the perfect crystal's, in eV", "methods_and_checks": ["r²SCAN forms and saddles in the DFT code, from a learned potential's search, with the other methods as single points on those structures, scaled to their own lattices. They're at 0 K, with one defect in a small periodic cell. Each activation energy counts from the lowest state in its own cell, so a boundary that binds the mover can have a higher one than the crystal and still carry more. H, B, C, N and O were made to travel only as interstitials. This sort missed its lab check, of activation energies in metals. Differences between guests in one metal were off by 0.41 eV, or 148% of their measured size. Differences between metals' self-diffusion were off by 0.50 eV, or 54% of their measured size. Most guests' measurements are of the triple product, which includes segregation, and were compared with the route's top over the guest in the perfect crystal. The median of three of our higher-energy boundaries stood for a polycrystal. Each was taken in its easiest direction, though a real polycrystal needs the harder ones too."], "members": [{"member": "Cu (fcc)", "note": "For Ag as an interstitial, or on a site beside an interstitial Cu atom, at the boundary: the host can rebuild around it into a structure that is 0.19 eV lower in r²SCAN, at the relaxations' settings. That was set aside, so its forms here are only metastable, and a route through rebuilt ones might have a lower top.", "r²SCAN": -0.28, "PBEsol": -0.24, "RPBE": -0.25}, {"member": "Mo (bcc)", "r²SCAN": -1.69, "PBEsol": -1.59, "RPBE": -1.39}, {"member": "Rh (fcc)", "note": "For Ag as an interstitial, or on a site beside an interstitial Rh atom, at the boundary: the host can rebuild around it into a structure that is 1.70 eV lower in r²SCAN, at the relaxations' settings. That was set aside, so its forms here are only metastable, and a route through rebuilt ones might have a lower top.", "r²SCAN": -1.01, "PBEsol": -1.01, "RPBE": -0.92}], "agreement": {"margin": 0.05, "all methods": {"on_each_member's_sign": {"agree": 3, "disagree": 0}, "on_each_pair's_order": {"agree": 3, "disagree": 0}}, "PBEsol against r²SCAN": {"on_each_member's_sign": {"agree": 3, "disagree": 0}, "on_each_pair's_order": {"agree": 3, "disagree": 0}, "mean_difference": 0.0467, "mean_absolute_difference_as_percent_of_the_mean_size": 4.7, "mean_absolute_difference_in_changes_between_members_as_percent_of_their_mean_size": 7.1}, "RPBE against r²SCAN": {"on_each_member's_sign": {"agree": 3, "disagree": 0}, "on_each_pair's_order": {"agree": 3, "disagree": 0}, "mean_difference": 0.14, "mean_absolute_difference_as_percent_of_the_mean_size": 14.1, "mean_absolute_difference_in_changes_between_members_as_percent_of_their_mean_size": 19.1}}}, {"quantity": "activation energy of that mover's dilute flux in the easiest direction less the perfect crystal's, in eV (with the segregation energy counted)", "methods_and_checks": ["r²SCAN forms and saddles in the DFT code, from a learned potential's search, with the other methods as single points on those structures, scaled to their own lattices. They're at 0 K, with one defect in a small periodic cell. Each activation energy counts from the lowest state in its own cell, so a boundary that binds the mover can have a higher one than the crystal and still carry more. H, B, C, N and O were made to travel only as interstitials. This sort missed its lab check, of activation energies in metals. Differences between guests in one metal were off by 0.41 eV, or 148% of their measured size. Differences between metals' self-diffusion were off by 0.50 eV, or 54% of their measured size. Most guests' measurements are of the triple product, which includes segregation, and were compared with the route's top over the guest in the perfect crystal. The median of three of our higher-energy boundaries stood for a polycrystal. Each was taken in its easiest direction, though a real polycrystal needs the harder ones too."], "members": [{"member": "Cu (fcc)", "note": "For Ag as an interstitial, or on a site beside an interstitial Cu atom, at the boundary: the host can rebuild around it into a structure that is 0.19 eV lower in r²SCAN, at the relaxations' settings. That was set aside, so its forms here are only metastable, and a route through rebuilt ones might have a lower top.", "r²SCAN": -0.77, "PBEsol": -0.72, "RPBE": -0.66}, {"member": "Mo (bcc)", "r²SCAN": -3.05, "PBEsol": -2.84, "RPBE": -2.72}, {"member": "Rh (fcc)", "note": "For Ag as an interstitial, or on a site beside an interstitial Rh atom, at the boundary: the host can rebuild around it into a structure that is 1.70 eV lower in r²SCAN, at the relaxations' settings. That was set aside, so its forms here are only metastable, and a route through rebuilt ones might have a lower top.", "r²SCAN": -1.81, "PBEsol": -1.75, "RPBE": -1.65}], "agreement": {"margin": 0.05, "all methods": {"on_each_member's_sign": {"agree": 3, "disagree": 0}, "on_each_pair's_order": {"agree": 3, "disagree": 0}}, "PBEsol against r²SCAN": {"on_each_member's_sign": {"agree": 3, "disagree": 0}, "on_each_pair's_order": {"agree": 3, "disagree": 0}, "mean_difference": 0.107, "mean_absolute_difference_as_percent_of_the_mean_size": 5.7, "mean_absolute_difference_in_changes_between_members_as_percent_of_their_mean_size": 7.0}, "RPBE against r²SCAN": {"on_each_member's_sign": {"agree": 3, "disagree": 0}, "on_each_pair's_order": {"agree": 3, "disagree": 0}, "mean_difference": 0.2, "mean_absolute_difference_as_percent_of_the_mean_size": 10.7, "mean_absolute_difference_in_changes_between_members_as_percent_of_their_mean_size": 9.6}}}]}